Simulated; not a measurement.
{"formula": "CaPd2Si3", "space_group": "C2/m", "property": "plasma frequency and Fermi velocity", "method": {"name": "r²SCAN", "program": "The DFT code and BoltzTraP2 26.3.1", "known_error": "In our tests on 28 metals, its plasma frequencies missed the measured ones by 13% in the median and were mostly too high, most of all in the magnets Fe and FeSn, at 1.7 and 2.6 times the measured."}, "notes": ["BoltzTraP2 interpolated the bands from 1602 irreducible k-points. The sums over the Fermi surface are at 300 K, without spin–orbit coupling. The plasma frequency is Drude's, unscreened. All electrons are taken to have one mean free path λ, which isn't calculated. Correlations that make electrons heavier are left out."], "structure": {"cell": {"a": 15.921, "b": 4.062, "c": 9.674, "beta": 104.85}, "sites": [["Ca", "2a", 0, 0, 0], ["Ca", "4i", 0.1508, 0, 0.7082], ["Pd", "4i", 0.2044, 0, 0.0903], ["Pd", "4i", 0.347, 0, 0.5481], ["Pd", "4i", 0.4951, 0, 0.2408], ["Si", "2d", 0, 0.5, 0.5], ["Si", "4i", 0.0527, 0, 0.3705], ["Si", "4i", 0.2171, 0, 0.3514], ["Si", "4i", 0.3562, 0, 0.0614], ["Si", "4i", 0.3616, 0, 0.8145]], "relaxed_in": "r²SCAN", "starting_structure": "a guess, made by putting other elements into a known structure and scaling its cell"}, "values": {"plasma_frequency_eV": 3.86, "rms_fermi_velocity_1e5_m_per_s": 5.64, "resistivity_times_mean_free_path_1e-16_ohm_m2": 20.1, "lowest_plasma_frequency_eV": 2.26, "highest_plasma_frequency_eV": 5.37, "resistivity_times_mean_free_path_along_best_axis_1e-16_ohm_m2": 11.1, "resistivity_times_mean_free_path_along_worst_axis_1e-16_ohm_m2": 49.0}, "ground_state": {"method": "r²SCAN", "program": "dft", "energy_above_hull_meV_per_atom": 117, "magnetic_order": "none"}, "notes_on_the_results": {"notes": ["The plasma frequency is 5.37 eV along b, 3.29 at 23° from c and 2.26 at 3° from [101], with a root mean square of 3.86. On their own k-mesh, these sums have 0.30 states per eV and atom at the Fermi level.", "The resistivity times λ is 11.1 × 10⁻¹⁶ Ω m² along b, 26.1 at 23° from c and 49.0 at 3° from [101], with a harmonic mean of 20.1."]}, "run_times": {"this_property": ["r²SCAN single point with band energies, 8 runs (18 atoms, 160 k-points): from 14 s (bands at 82 k-points) to 43 s (bands at 801 k-points) on 16 vCPUs (AMD EPYC), summing to 3.9 min.", "BoltzTraP2, band interpolation and Boltzmann transport, 4 runs (18 atoms, 8 bands): from 3 s (82 irreducible k-points) to 10 s (1,602 irreducible k-points) on 4 vCPUs (AMD EPYC), summing to 19 s.", "Together these used 63 vCPU-minutes."]}}